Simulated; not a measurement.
{"formula": "BaPd4Si2", "space_group": "P4_2/mnm", "property": "Bader charges", "method": {"name": "r²SCAN, with Bader's analysis of the density", "program": "our DFT code", "known_error": "In our tests on over 100 crystals, our DFT code's and VASP's mean charges of an element differed by 0.01 e in the median, and by about 0.3 e at most, in perchlorates, where our DFT code's match a calculation with all the electrons."}, "notes": ["A Bader charge is not an oxidation state: in a salt it's usually smaller, and in an alloy it also counts how the atoms share the space.", "Our own script averages the atoms' charges, and gives any maximum of the density on a bond between two like atoms of a non-metal or metalloid to those atoms.", "Electrons between the atoms, as in an electride, count as an atom's unless the density has a maximum there."], "values": {"mean_charges_e": {"Ba": 1.2, "Pd": -0.48, "Si": 0.35}, "mean_basin_volumes_Å3": {"Ba": 22.3, "Pd": 18.4, "Si": 14.5}}, "structure": {"cell": {"a": 8.18, "c": 3.732}, "sites": [["Ba", "2a", 0, 0, 0], ["Pd", "8i", 0.1674, 0.5848, 0], ["Si", "4f", 0.271, 0.271, 0]], "relaxed_in": "r²SCAN", "starting_structure": "a guess, made by putting other elements into a known structure and scaling its cell"}, "ground_state": {"method": "r²SCAN", "program": "our DFT code", "energy_above_hull_meV_per_atom": 131, "magnetic_order": "none"}, "run_times": {"this_property": ["Our DFT code, r²SCAN single point with Bader charges (14 atoms, 350 k-points): 54 s on 4 vCPUs (AMD EPYC)."]}}